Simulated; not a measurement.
{"property": "ideal biaxial strength", "host": "RuSi", "host_structure": "B2", "load": "biaxial tension in (1 1 1)", "series": ["Ideal strengths of B2 RuSi", "The ideal strength of B2 crystals in biaxial tension in (1 1 1)"], "definition": "The crystal is stretched equally along x and y, in (1 1 1), as in a strained film. It is free along the normal, and its atoms relax. The stress is the mean of xx and yy. The x axis is along [1 -1 0]. The ideal strength is the first peak of the true stress against the engineering strain, along a path that keeps the cell's periodicity and the symmetry that the load leaves. It is an upper bound for a crystal with no defects, and real ones usually fail far below it.", "method": "r²SCAN, PBEsol and RPBE each relaxed the crystal and followed its own path, in VASP 6.6.1 (a patched build), in a cell of 2 atoms with 6,750 k-points and Methfessel–Paxton smearing of 0.2 eV. All values are from plane waves to 600 eV and the PAW datasets Ru_sv_GW and Si. Stresses were corrected for the basis's Pulay stress. An optimiser of ours relaxed whatever the load's symmetry leaves free, until what was left should change the stress by about 1% or 0.02 GPa, though a point, even the peak, can be some 6% high where the crystal is about to give way. The highest point was then nudged, within that symmetry, and relaxed again more tightly. A fall of under 2% or 0.12 GPa isn't counted as a peak. The peak is the highest calculated point, so its strain can be off by half a step, and its stress can be about 2% low. The runs had no spin, and at the highest stress a start from parallel moments found no lower state. r²SCAN's path was tested near its highest stress, and further back if it was unstable there. The test took the phonons by finite displacements (Phonopy), at the 16 wavevectors of a supercell of 32 atoms with 216 k-points, and long waves in every direction from the elastic constants under that stress. It misses instabilities at other wavevectors, and any that has healed by that strain. Wavevectors are in the conventional cell's reciprocal vectors. A long wave's stiffness isn't given where a phonon at Γ is imaginary. There is no spin–orbit coupling, zero-point motion or temperature.", "known_errors": "Values of this sort haven't been checked against measurements. In a sample of cases, a finer k-mesh with less smearing moved most peaks by under 1%, but several metals' by up to 7%. Where a curve pauses, the mesh can also decide whether that pause counts as the first peak, and so change the value severalfold. Single points in a second code, our DFT code, on the same structures gave most peak stresses within 2%, and all over 1 GPa within 6%. A metal's first slope is less certain than its peak. ", "peak_stress_GPa": {"r2SCAN": 36.2, "PBEsol": 38.2, "RPBE": 32.4}, "agreement": "The methods span 5.8 GPa, or 16% of their mean size.", "strain_at_the_peak_percent": {"r2SCAN": 20.0, "PBEsol": 20.0, "RPBE": 20.0}, "how_the_path_ends": {"r2SCAN, PBEsol and RPBE": "The stress passes through a smooth peak."}, "earlier_instability": "In r²SCAN the path becomes unstable at about 5.8% strain and 18.6 GPa, which is 51% of its highest stress, by a soft phonon at Γ. Beyond that the crystal would leave this path. It may fail there, or turn into a less symmetric form that carries more, which wasn't followed.", "peak_stress_over_modulus_under_this_load_r2SCAN": 0.109, "unstrained_crystal": {"space_group": "Pm-3m (221)", "conventional_cell_to_which_the_indices_refer": {"r2SCAN": {"a_ang": 2.913}, "PBEsol": {"a_ang": 2.911}, "RPBE": {"a_ang": 2.948}}, "modulus_under_this_load_from_the_elastic_constants_r2SCAN_GPa": 332, "the_same_from_a_parabola_through_the_path's_first_three_points_r2SCAN_GPa": 304, "structure_r2SCAN": {"cell_ang": [[2.06, 1.189, 1.682], [-2.06, 1.189, 1.682], [0.0, -2.379, 1.682]], "atoms_ang": ["Ru 0.000 0.000 0.000", "Si 0.000 0.000 2.523"]}}, "path_r2SCAN": {"columns": ["strain_percent", "stress_GPa", "energy_meV_per_atom", "volume_change_percent", "strain_along_z_percent", "the_Ru–Si_bond_that_stretches_most_ang"], "rows": ["0.0 | 0.0 | 0.0 | 0.0 | 0.0 | 2.523", "0.8 | 2.49 | 1.5 | 0.6 | -0.9 | 2.538", "2.0 | 6.43 | 9.6 | 1.8 | -2.1 | 2.562", "4.0 | 13.1 | 39.8 | 4.3 | -3.6 | 2.603", "6.0 | 19.2 | 90.2 | 7.1 | -4.6 | 2.646", "8.0 | 24.4 | 158.7 | 10.3 | -5.5 | 2.689", "10.0 | 28.5 | 242.7 | 13.6 | -6.1 | 2.733", "12.0 | 31.6 | 339.2 | 17.1 | -6.6 | 2.777", "14.0 | 33.8 | 445.5 | 20.8 | -7.0 | 2.822", "16.0 | 35.2 | 559.2 | 24.6 | -7.4 | 2.867", "18.0 | 36.0 | 678.0 | 28.5 | -7.7 | 2.912", "20.0 | 36.2 | 800.1 | 32.4 | -8.0 | 2.957", "22.0 | 36.1 | 924.2 | 36.5 | -8.3 | 3.003", "24.0 | 35.6 | 1049.0 | 40.7 | -8.5 | 3.048", "26.0 | 34.9 | 1173.5 | 45.0 | -8.7 | 3.094"]}, "tests_of_stability_r2SCAN": {"columns": ["strain_percent", "lowest_phonon", "stiffness_of_the_softest_long_wave_GPa"], "rows": ["4.0 | 3.12 THz at q = (0, 0, 0.5) | 73.0", "6.0 | 1.24i THz at Γ | –", "10.0 | 4.91i THz at Γ | –", "16.0 | 6.56i THz at Γ | –"]}, "path_PBEsol_strain_percent_and_stress_GPa": "0.0 -0.03; 0.8 2.59; 2.0 6.66; 4.0 13.4; 6.0 19.7; 8.0 25.0; 10.0 29.3; 12.0 32.6; 14.0 35.1; 16.0 36.8; 18.0 37.8; 20.0 38.2; 22.0 38.2; 24.0 37.8; 26.0 37.1", "path_RPBE_strain_percent_and_stress_GPa": "0.0 0.01; 0.8 2.22; 2.0 5.58; 4.0 11.3; 6.0 16.7; 8.0 21.3; 10.0 25.0; 12.0 27.8; 14.0 29.9; 16.0 31.3; 18.0 32.1; 20.0 32.4; 22.0 32.3; 24.0 31.8; 26.0 31.2", "at_the_highest_stress_r2SCAN": {"space_group": "R-3m (166)", "stresses_xx_yy_zz_yz_xz_xy_GPa_tension_positive": [36.2, 36.2, 0.03, 0.0, 0.0, 0.0], "bonds_in_the_cell_with_their_lengths_unstrained_and_here_ang": ["6 Ru–Si: 2.52 to 2.96", "3 Ru–Ru: 2.91 to 3.25", "3 Si–Si: 2.91 to 3.25", "2 Ru–Si: 2.52 to 2.32"], "structure": {"cell_ang": [[2.472, 1.427, 1.547], [-2.472, 1.427, 1.547], [0.0, -2.854, 1.547]], "atoms_ang": ["Ru 0.000 0.000 0.000", "Si 0.000 0.000 2.320"]}}, "run_times": ["r²SCAN relaxation of the crystal, in VASP (2 atoms): 210 s on 16 vCPUs (AMD EPYC).", "r²SCAN relaxations along the path, in VASP (2 atoms): 1,026 s on 16 vCPUs (AMD EPYC).", "r²SCAN single point at the peak, and a trial of moments, in VASP (2 atoms): 167 s on 16 vCPUs (AMD EPYC).", "r²SCAN phonons and stiffness of the unstrained crystal, in VASP (32 atoms): 1,200 s on 32 vCPUs (AMD EPYC).", "r²SCAN phonons and stiffness of the strained crystal, in VASP, 4 runs (32 atoms): 2,871 to 4,020 s each on 32 vCPUs (AMD EPYC, Intel Xeon).", "PBEsol relaxation of the crystal, in VASP (2 atoms): 18 s on 16 vCPUs (AMD EPYC).", "PBEsol relaxations along the path, in VASP (2 atoms): 572 s on 16 vCPUs (AMD EPYC).", "RPBE relaxation of the crystal, in VASP (2 atoms): 32 s on 16 vCPUs (AMD EPYC).", "RPBE relaxations along the path, in VASP (2 atoms): 518 s on 16 vCPUs (AMD EPYC)."]}